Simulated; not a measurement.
{"material": "F-43m InP(110) on F-43m LiAlGe(110)", "family": "junctions of semiconductors and insulators", "design": {"substrate": "LiAlGe", "film": "InP", "fit": 1}, "method": "One abrupt interface between two stoichiometric slabs in vacuum, at 0 K, with the film strained to the substrate. Indices are on the axes of each space group's standard setting. Each crystal was relaxed beforehand in r²SCAN+rVV10 in VASP. The learned potential PET-MAD ranked its faces and endings, and with D3 chose the arrangement, and but for magnetic metals and some other magnets set the film's thinning and inner displacements and each slab's far face, which DFT holds as they are. r²SCAN+rVV10 in our DFT code (PAW, 480 eV, dipole correction) relaxed up to 6 Å on each side of the interface, and the same atoms of each slab alone, for up to three pairs of endings. The values are those of the pair with the highest work of separation less the cost of its two cuts, which is the potential's less what the bare slabs gain in DFT. Band edges are those of the unstrained bulk crystals in HSE06, plus any spin–orbit shift from r²SCAN in VASP, lined up by the atoms' potentials in each slab's middle, and followed to the interface along any field there.", "check_against_measurements": {"summary": "The valence offsets were compared with published measurements on 103 pairs, whatever face was measured, and the conduction offsets on 40, many of them derived from measured gaps. They were 0.91 and 0.93 eV off (root mean square). Half of the valence offsets were within 0.38 eV, but 19 missed by over 1 eV, and the worst by 3.9 eV. Sorted afterwards, those with a face that is said to be made neutral by a partly filled plane, or with a warning of a field, did no better than predicting no change, and those with a gap of over 6 eV were about 1.2 eV off. The work and the dipole are unchecked. About a fifth of the library was added after this comparison: most of its magnets, ordered alloys and semimetals, every crystal of over 24 atoms, and those with Pr, Nd or a noble gas.", "properties": {"valence offset": {"bar": "missed, with a mean error in a change of 0.92 eV, against a bar of 0.35 and 1.76 for predicting no change", "least_change_taken_as_resolved": "0.95 eV"}, "conduction offset": {"bar": "missed, with a mean error in a change of 0.70 eV, against a bar of 0.35 and 1.42 for predicting no change", "least_change_taken_as_resolved": "0.95 eV"}}}, "known_limit": "Our DFT code often warns that a k-mesh, which is shifted off Γ, lacks the crystal's symmetry. For 107 bulk crystals with that warning, the HSE06 gaps were within 0.1 eV of VASP's. Its effect on the slabs is untested.", "warnings": ["Nothing tests how far the two crystals would react in time, or whether this interface could be grown. Other faces, endings or oxygen contents can give very different values."], "caution": "Some of these results are doubtful; see the notes after them.", "substrate": {"formula": "LiAlGe", "space_group": "F-43m", "lattice_lengths_A": [5.951, 5.951, 5.951], "face": "(110)", "cells_in_the_ending": 1, "outer_planes_before_relaxing": "LiAlGe, LiAlGe at 2.1 Å", "on_the_relaxed_bare_face": "each element's outermost atom lies at a depth of 0.0 Å for Li, 0.2 Å for Ge and 0.8 Å for Al", "hse06_gap_eV": 0.32, "r2scan_rvv10_gap_without_spin_orbit_coupling_eV": 0.25, "spin_orbit_coupling_included": true, "bare_ionisation_energy_eV": 3.9, "bare_electron_affinity_eV": 3.57}, "film": {"formula": "InP", "space_group": "F-43m", "lattice_lengths_A": [5.886, 5.886, 5.886], "face": "(110)", "cells_in_the_ending": 1, "outer_planes_before_relaxing": "InP, InP at 2.1 Å", "on_the_relaxed_bare_face": "each element's outermost atom lies at a depth of 0.0 Å for P and 0.7 Å for In", "note": "The lattice lengths are the unstrained crystal's, and the bare levels the strained film's.", "hse06_gap_eV": 1.38, "r2scan_rvv10_gap_without_spin_orbit_coupling_eV": 1.06, "spin_orbit_coupling_included": true, "bare_ionisation_energy_eV": 5.65, "bare_electron_affinity_eV": 4.27}, "fit": "1 cell of InP(110) on 1 of LiAlGe(110), with [1-10] along [1-10], in 25.0 Å² and 55 atoms; the film is strained by +1.1% and +1.1% in the plane and −0.7% along its normal", "values": {"valence_offset_eV": -1.28, "conduction_offset_eV": -0.22, "work_of_separation_J_per_m2": 1.86, "shortest_distance_across_A": 2.42, "interface_dipole_eV": 0.47, "alignment": "staggered (type II), with the lower conduction edge in InP and the higher valence edge in LiAlGe"}, "standard_errors": {"valence_offset_eV": 0.2, "conduction_offset_eV": 0.2, "interface_dipole_eV": 0.2}, "definitions": {"valence_offset_eV": "The film's valence edge less the substrate's.", "conduction_offset_eV": "The film's conduction edge less the substrate's.", "work_of_separation_J_per_m2": "The energy to part the interface into two relaxed slabs, with the film still strained.", "shortest_distance_across_A": "The shortest distance between an atom of the substrate and one of the film.", "interface_dipole_eV": "How far joining raises the film's levels against the substrate's, from where a common vacuum level puts them.", "standard_errors": "Rough allowances for tied endings, a field in a slab, charge in r²SCAN's bands or a semimetal's gap on the k-mesh. They aren't statistical, and leave out the method's own error."}, "search": ["the learned potential PET-MAD, with D3's dispersion, relaxed 32 placings, and has a work of separation of 1.93 J/m² for this one", "LiAlGe ends, before relaxing and in one cell of its face, in LiAlGe, LiAlGe at 2.1 Å", "InP ends, before relaxing and in one cell of its face, in InP, InP at 2.1 Å"], "other_endings": [], "bonding": "shortest distance across 2.42 Å (P–Al, the film's atom first); contacts within 1.17 times their covalent radii and 0.7 Å of both atoms' shortest: P–Al 4.0 per nm² at 2.42 Å, P–Li 4.0 per nm² at 2.62 Å, In–Ge 4.0 per nm² at 2.67 Å, In–Li 8.0 per nm² at 2.98 Å", "structure": {"cell_A": [[4.208, 0.0, 0.0], [0.0, 5.951, 0.0], [0.0, 0.0, 57.6]], "symbols": "Li Al Ge Li Al Ge Li Al Ge Li Al Ge Li Al Ge Li Al Ge Li Al Ge Li Al Ge Li Al Ge Li Al Ge Li Al Ge In P In P In P In P In P In P In P In P In P In P In P", "substrate_atoms": 33, "positions_from_the_learned_potential_A": [[4.21, 5.79, 6.68], [4.21, 2.59, 7.46], [2.1, 1.44, 6.9], [2.1, 3.01, 9.15], [2.1, 0.06, 9.05], [0.0, 4.51, 9.09], [0.0, 5.95, 11.21], [0.0, 2.97, 11.2], [2.1, 1.48, 11.23], [2.1, 2.98, 13.31], [2.1, 0.0, 13.31], [0.0, 4.46, 13.31], [0.0, 5.95, 15.42], [0.0, 2.98, 15.42], [2.1, 1.49, 15.42], [2.1, 2.98, 17.52], [2.1, 0.0, 17.52], [0.0, 4.46, 17.52], [0.0, 0.0, 19.63], [0.0, 2.98, 19.63], [2.1, 1.49, 19.63], [2.1, 2.98, 21.73], [2.1, 5.95, 21.73], [0.0, 4.46, 21.73], [4.21, 5.94, 23.85], [4.21, 2.97, 23.83], [2.1, 1.48, 23.81], [2.1, 2.98, 25.92], [2.1, 0.01, 25.93], [4.21, 4.45, 25.93], [4.21, 5.93, 28.01], [4.21, 2.93, 28.03], [2.1, 1.51, 28.0], [2.1, 5.38, 50.27], [4.21, 4.16, 50.92], [0.0, 2.8, 48.73], [2.1, 1.34, 48.64], [2.1, 5.77, 46.56], [4.2, 4.29, 46.62], [4.2, 2.82, 44.53], [2.09, 1.35, 44.53], [2.09, 5.79, 42.46], [4.2, 4.32, 42.46], [4.2, 2.82, 40.4], [2.09, 1.35, 40.4], [2.09, 5.79, 38.33], [4.2, 4.32, 38.33], [4.2, 2.82, 36.26], [2.09, 1.35, 36.26], [2.1, 5.78, 34.23], [4.2, 4.32, 34.18], [4.2, 2.8, 32.13], [2.1, 1.34, 32.17], [2.1, 5.81, 30.12], [4.21, 4.29, 30.02]], "relaxed_positions_A": [[4.21, 5.79, 6.68], [4.21, 2.59, 7.46], [2.1, 1.44, 6.9], [2.1, 3.01, 9.15], [2.1, 0.06, 9.05], [0.0, 4.51, 9.09], [0.0, 5.95, 11.21], [0.0, 2.97, 11.2], [2.1, 1.48, 11.23], [2.1, 2.98, 13.31], [2.1, 0.0, 13.31], [0.0, 4.46, 13.31], [0.0, 5.95, 15.42], [0.0, 2.98, 15.42], [2.1, 1.49, 15.42], [2.1, 2.98, 17.52], [2.1, 0.0, 17.52], [0.0, 4.46, 17.52], [0.0, 0.0, 19.63], [0.0, 2.98, 19.63], [2.1, 1.49, 19.63], [2.1, 2.98, 21.73], [2.1, 5.95, 21.73], [0.0, 4.46, 21.73], [4.21, 5.94, 23.84], [4.21, 2.96, 23.83], [2.1, 1.48, 23.83], [2.1, 2.98, 25.91], [2.1, 0.0, 25.93], [4.21, 4.45, 25.95], [4.21, 5.95, 28.01], [4.21, 2.94, 28.06], [2.1, 1.52, 28.02], [2.1, 5.38, 50.31], [4.21, 4.16, 50.96], [0.01, 2.81, 48.77], [2.11, 1.35, 48.68], [2.1, 5.78, 46.6], [4.21, 4.3, 46.66], [4.2, 2.83, 44.57], [2.1, 1.36, 44.57], [2.1, 5.8, 42.5], [4.2, 4.33, 42.5], [4.2, 2.83, 40.43], [2.1, 1.36, 40.43], [2.1, 5.8, 38.37], [4.2, 4.33, 38.37], [4.2, 2.83, 36.3], [2.1, 1.36, 36.3], [2.1, 5.79, 34.25], [4.2, 4.32, 34.22], [4.2, 2.82, 32.15], [2.1, 1.35, 32.2], [2.1, 5.83, 30.12], [4.21, 4.31, 30.05]], "largest_force_eV_per_A": 0.033}, "notes_on_the_results": {"warnings": ["In r²SCAN's narrower gaps the two crystals' bands overlap, so charge that passes between them may make the offsets too small."]}, "run_times": ["structure search with the learned potential PET-MAD and D3 (55 atoms): 134 s on 16 vCPUs (Intel Xeon).", "r²SCAN+rVV10 potentials and edges of a bulk crystal in our DFT code, 2 runs (2 to 3 atoms): 5 to 13 s each on 16 vCPUs (AMD EPYC, Intel Xeon).", "HSE06 band edges of a bulk crystal in our DFT code, 2 runs (2 to 3 atoms): 5 to 19 s each on 16 vCPUs (AMD EPYC, Intel Xeon).", "r²SCAN+rVV10 relaxation of a slab in our DFT code, 3 runs (22 to 55 atoms): 47 to 142 s each on 16 vCPUs (Intel Xeon).", "r²SCAN+rVV10 single point of a slab in our DFT code, 3 runs (22 to 55 atoms): 15 to 96 s each on 16 vCPUs (AMD EPYC, Intel Xeon)."]}